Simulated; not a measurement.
{"material": "P4₂/mnm MgF₂(110) on P-4m2 AlInAs₂(100) [zincblende (110)]", "family": "junctions of semiconductors and insulators", "design": {"substrate": "AlInAs2", "film": "MgF2", "fit": 1}, "method": "One abrupt interface between two stoichiometric slabs in vacuum, at 0 K, with the film strained to the substrate. Indices are on the axes of each space group's standard setting. Each crystal was relaxed beforehand in r²SCAN+rVV10 in VASP. The learned potential PET-MAD ranked its faces and endings, and with D3 chose the arrangement, and but for magnetic metals and some other magnets set the film's thinning and inner displacements and each slab's far face, which DFT holds as they are. r²SCAN+rVV10 in our DFT code (PAW, 480 eV, dipole correction) relaxed up to 6 Å on each side of the interface, and the same atoms of each slab alone, for up to three pairs of endings. The values are those of the pair with the highest work of separation less the cost of its two cuts, which is the potential's less what the bare slabs gain in DFT. Band edges are those of the unstrained bulk crystals in HSE06, plus any spin–orbit shift from r²SCAN in VASP, lined up by the atoms' potentials in each slab's middle, and followed to the interface along any field there.", "check_against_measurements": {"summary": "The valence offsets were compared with published measurements on 103 pairs, whatever face was measured, and the conduction offsets on 40, many of them derived from measured gaps. They were 0.91 and 0.93 eV off (root mean square). Half of the valence offsets were within 0.38 eV, but 19 missed by over 1 eV, and the worst by 3.9 eV. Sorted afterwards, those with a face that is said to be made neutral by a partly filled plane, or with a warning of a field, did no better than predicting no change, and those with a gap of over 6 eV were about 1.2 eV off. The work and the dipole are unchecked. About a fifth of the library was added after this comparison: most of its magnets, ordered alloys and semimetals, every crystal of over 24 atoms, and those with Pr, Nd or a noble gas.", "properties": {"valence offset": {"bar": "missed, with a mean error in a change of 0.92 eV, against a bar of 0.35 and 1.76 for predicting no change", "least_change_taken_as_resolved": "0.95 eV"}, "conduction offset": {"bar": "missed, with a mean error in a change of 0.70 eV, against a bar of 0.35 and 1.42 for predicting no change", "least_change_taken_as_resolved": "0.95 eV"}}}, "warnings": ["Under this face, AlInAs₂'s ordered cell has planes with unlike shares of In and Al, where a random alloy's are alike. So its bare levels and the values belong to this ordering and ending, and needn't be the alloy's.", "AlInAs₂ is a small ordered cell, which stands for a crystal whose mixed atoms are usually disordered. Its gap and band edges may differ from a random one's by a few tenths of an eV.", "Nothing tests how far the two crystals would react in time, or whether this interface could be grown. Other faces, endings or oxygen contents can give very different values."], "substrate": {"formula": "AlInAs2", "space_group": "P-4m2", "lattice_lengths_A": [4.14, 4.14, 5.898], "face": "(100)", "cells_in_the_ending": 1, "outer_planes_before_relaxing": "AlAs, InAs at 2.1 Å", "on_the_relaxed_bare_face": "each element's outermost atom lies at a depth of 0.0 Å for As, 0.8 Å for Al and 2.2 Å for In", "hse06_gap_eV": 1.4, "r2scan_rvv10_gap_without_spin_orbit_coupling_eV": 1.22, "spin_orbit_coupling_included": true, "bare_ionisation_energy_eV": 5.45, "bare_electron_affinity_eV": 4.05}, "film": {"formula": "MgF2", "space_group": "P4_2/mnm", "lattice_lengths_A": [4.586, 4.586, 3.027], "face": "(110)", "cells_in_the_ending": 1, "outer_planes_before_relaxing": "F, Mg₂F₂ at 1.3 Å, F at 2.6 Å", "on_the_relaxed_bare_face": "each element's outermost atom lies at a depth of 0.0 Å for F and 1.1 Å for Mg", "note": "The lattice lengths are the unstrained crystal's, and the bare levels the strained film's.", "hse06_gap_eV": 9.63, "r2scan_rvv10_gap_without_spin_orbit_coupling_eV": 8.14, "spin_orbit_coupling_included": false, "bare_ionisation_energy_eV": 11.6, "bare_electron_affinity_eV": 1.97}, "fit": "4 cells of MgF₂(110) on 3 of AlInAs₂(100), with [001] along [001], in 73.3 Å² and 216 atoms; the film is strained by −2.6% and −4.3% in the plane and +1.1% along its normal", "values": {"valence_offset_eV": -5.91, "conduction_offset_eV": 2.32, "work_of_separation_J_per_m2": 0.43, "shortest_distance_across_A": 1.83, "interface_dipole_eV": 0.24, "alignment": "straddling (type I), with the lower conduction edge in AlInAs₂ and the higher valence edge in AlInAs₂"}, "standard_errors": {}, "definitions": {"valence_offset_eV": "The film's valence edge less the substrate's.", "conduction_offset_eV": "The film's conduction edge less the substrate's.", "work_of_separation_J_per_m2": "The energy to part the interface into two relaxed slabs, with the film still strained.", "shortest_distance_across_A": "The shortest distance between an atom of the substrate and one of the film.", "interface_dipole_eV": "How far joining raises the film's levels against the substrate's, from where a common vacuum level puts them."}, "search": ["the learned potential PET-MAD, with D3's dispersion, relaxed 32 placings of 2 pairs of endings, and has a work of separation of 0.43 J/m² for this one", "AlInAs₂ ends, before relaxing and in one cell of its face, in AlAs, InAs at 2.1 Å", "MgF₂ ends, before relaxing and in one cell of its face, in F, Mg₂F₂ at 1.3 Å, F at 2.6 Å", "AlInAs₂'s indices are on its ordered cell's axes, and its (100) is the (110) face of its parent zincblende"], "other_endings": ["in the same DFT with AlInAs₂ ending in InAs, AlAs at 2.1 Å, which ranks 0.13 J/m² behind: valence offset −6.12 eV, conduction offset +2.11 eV, dipole +0.14 eV and work of separation 0.30 J/m², with a bare ionisation energy of 5.33 eV for AlInAs₂ and F–In nearest across (its joined cell's furthest atom, of F, moved 0.96 Å)"], "bonding": "shortest distance across 1.83 Å (F–Al, the film's atom first); contacts within 1.17 times their covalent radii and 0.7 Å of both atoms' shortest: F–Al 2.7 per nm² at 1.83–1.86 Å, Mg–As 2.7 per nm² at 2.79–2.88 Å", "structure": {"cell_A": [[0.0, 5.898, 0.0], [-12.419, 0.0, 0.0], [0.0, 0.0, 57.6]], "symbols": "In As Al As In As Al As In As Al As In As Al As In As Al As In As Al As In As Al As In As Al As In As Al As In As Al As In As Al As In As Al As In As Al As In As Al As In As Al As In As Al As In As Al As In As Al As F Mg Mg F F F F Mg Mg F F F F Mg Mg F F F F Mg Mg F F F F Mg Mg F F F F Mg Mg F F F F Mg Mg F F F F Mg Mg F F F F Mg Mg F F F F Mg Mg F F F F Mg Mg F F F F Mg Mg F F F F Mg Mg F F F F Mg Mg F F F F Mg Mg F F F F Mg Mg F F F F Mg Mg F F F F Mg Mg F F F F Mg Mg F F F F Mg Mg F F F F Mg Mg F F F F Mg Mg F F F F Mg Mg F F F F Mg Mg F F F", "substrate_atoms": 72, "positions_from_the_learned_potential_A": [[-8.28, 5.46, 7.51], [-6.21, 4.08, 6.85], [-6.21, 2.95, 9.03], [-8.28, 1.6, 9.1], [-8.28, 5.88, 11.19], [-6.21, 4.27, 11.16], [-6.21, 2.95, 13.24], [-8.28, 1.6, 13.24], [-8.28, 0.0, 15.31], [-6.21, 4.3, 15.31], [-6.21, 2.95, 17.38], [-8.28, 1.6, 17.38], [-8.28, 0.0, 19.45], [-6.21, 4.3, 19.45], [-6.21, 2.95, 21.52], [-8.28, 1.6, 21.52], [-8.28, 0.0, 23.59], [-6.21, 4.3, 23.59], [-6.17, 2.98, 25.72], [-8.22, 1.59, 25.66], [-8.2, 5.89, 27.76], [-6.16, 4.26, 27.88], [-6.33, 2.66, 29.82], [-8.52, 1.49, 29.85], [-4.14, 5.46, 7.51], [-2.07, 4.08, 6.85], [-2.07, 2.95, 9.03], [-4.14, 1.6, 9.1], [-4.14, 5.88, 11.19], [-2.07, 4.27, 11.16], [-2.07, 2.95, 13.24], [-4.14, 1.6, 13.24], [-4.14, 0.0, 15.31], [-2.07, 4.3, 15.31], [-2.07, 2.95, 17.38], [-4.14, 1.6, 17.38], [-4.14, 0.0, 19.45], [-2.07, 4.3, 19.45], [-2.07, 2.95, 21.52], [-4.14, 1.6, 21.52], [-4.14, 0.0, 23.59], [-2.07, 4.3, 23.59], [-2.12, 2.96, 25.69], [-4.15, 1.55, 25.75], [-4.12, 0.06, 27.98], [-2.09, 4.27, 27.81], [-1.86, 2.72, 29.75], [-4.06, 1.57, 30.16], [-0.0, 5.46, 7.51], [-10.35, 4.08, 6.85], [-10.35, 2.95, 9.03], [-12.42, 1.6, 9.1], [-12.42, 5.88, 11.19], [-10.35, 4.27, 11.16], [-10.35, 2.95, 13.24], [0.0, 1.6, 13.24], [0.0, 0.0, 15.31], [-10.35, 4.3, 15.31], [-10.35, 2.95, 17.38], [0.0, 1.6, 17.38], [0.0, 0.0, 19.45], [-10.35, 4.3, 19.45], [-10.35, 2.95, 21.52], [0.0, 1.6, 21.52], [0.0, 0.0, 23.59], [-10.35, 4.3, 23.59], [-10.33, 2.88, 25.56], [-0.04, 1.63, 25.6], [-0.08, 5.88, 27.63], [-10.34, 4.44, 27.4], [-10.36, 2.62, 28.9], [-12.22, 1.43, 29.72], [-3.87, 3.47, 50.75], [-0.78, 3.47, 49.25], [-3.88, 4.94, 49.57], [-1.97, 4.94, 49.49], [-12.01, 4.94, 49.51], [-3.89, 3.47, 48.13], [-0.78, 3.46, 47.35], [-3.88, 3.47, 46.14], [-0.78, 4.94, 46.03], [-11.33, 4.94, 46.1], [-2.65, 4.94, 46.1], [-0.78, 3.47, 44.77], [-3.89, 3.46, 44.1], [-0.78, 3.47, 42.79], [-3.88, 4.94, 42.79], [-2.01, 4.94, 42.8], [-11.97, 4.94, 42.79], [-3.88, 3.47, 41.49], [-0.78, 3.46, 40.82], [-3.88, 3.47, 39.51], [-0.78, 4.94, 39.51], [-11.32, 4.94, 39.52], [-2.66, 4.94, 39.51], [-0.78, 3.47, 38.21], [-3.89, 3.46, 37.54], [-0.78, 3.46, 36.22], [-3.9, 4.96, 36.28], [-2.01, 4.93, 36.13], [-11.98, 4.94, 36.25], [-4.04, 3.48, 35.06], [-0.52, 3.48, 34.12], [-3.91, 3.47, 33.21], [-0.81, 4.95, 32.85], [-11.31, 4.95, 32.47], [-2.66, 4.86, 33.26], [-1.34, 3.46, 31.42], [-10.08, 3.47, 50.75], [-6.99, 3.47, 49.25], [-10.09, 4.94, 49.57], [-8.18, 4.94, 49.49], [-5.8, 4.94, 49.51], [-10.1, 3.47, 48.13], [-6.99, 3.46, 47.35], [-10.09, 3.47, 46.14], [-6.99, 4.94, 46.03], [-5.12, 4.94, 46.1], [-8.86, 4.94, 46.1], [-6.99, 3.47, 44.77], [-10.1, 3.46, 44.1], [-6.99, 3.47, 42.79], [-10.09, 4.94, 42.79], [-8.22, 4.94, 42.8], [-5.76, 4.94, 42.79], [-10.09, 3.47, 41.49], [-6.99, 3.46, 40.82], [-10.09, 3.47, 39.51], [-6.99, 4.94, 39.51], [-5.11, 4.94, 39.52], [-8.87, 4.94, 39.51], [-6.99, 3.47, 38.21], [-10.1, 3.46, 37.54], [-6.99, 3.47, 36.24], [-10.11, 4.96, 36.26], [-8.25, 4.92, 36.2], [-5.79, 4.95, 36.28], [-10.16, 3.49, 34.94], [-6.96, 3.52, 34.18], [-10.13, 3.51, 33.06], [-6.91, 4.95, 32.85], [-5.0, 4.92, 32.72], [-8.85, 4.9, 32.7], [-6.7, 3.41, 31.48], [-3.87, 0.52, 50.75], [-0.78, 0.52, 49.25], [-3.88, 1.99, 49.57], [-1.97, 1.99, 49.49], [-12.01, 1.99, 49.51], [-3.89, 0.52, 48.13], [-0.78, 0.52, 47.35], [-3.88, 0.52, 46.14], [-0.78, 1.99, 46.03], [-11.33, 1.99, 46.1], [-2.65, 1.99, 46.1], [-0.78, 0.52, 44.77], [-3.89, 0.52, 44.1], [-0.78, 0.52, 42.79], [-3.88, 1.99, 42.79], [-2.01, 1.99, 42.8], [-11.97, 1.99, 42.79], [-3.88, 0.52, 41.49], [-0.78, 0.52, 40.82], [-3.88, 0.52, 39.51], [-0.78, 1.99, 39.51], [-11.32, 1.99, 39.52], [-2.66, 1.99, 39.51], [-0.78, 0.52, 38.21], [-3.89, 0.52, 37.54], [-0.79, 0.51, 36.22], [-3.91, 1.97, 36.25], [-2.01, 2.0, 36.11], [-11.97, 1.99, 36.22], [-3.95, 0.49, 34.92], [-0.55, 0.49, 34.22], [-3.75, 0.55, 32.82], [-0.79, 1.94, 32.9], [-11.29, 2.03, 32.65], [-2.63, 2.09, 33.3], [-1.42, 0.5, 31.82], [-10.08, 0.52, 50.75], [-6.99, 0.52, 49.25], [-10.09, 1.99, 49.57], [-8.18, 1.99, 49.49], [-5.8, 1.99, 49.51], [-10.1, 0.52, 48.13], [-6.99, 0.52, 47.35], [-10.09, 0.52, 46.14], [-6.99, 1.99, 46.03], [-5.12, 1.99, 46.1], [-8.86, 1.99, 46.1], [-6.99, 0.52, 44.77], [-10.1, 0.52, 44.1], [-6.99, 0.52, 42.79], [-10.09, 1.99, 42.79], [-8.22, 1.99, 42.8], [-5.76, 1.99, 42.79], [-10.09, 0.52, 41.49], [-6.99, 0.52, 40.82], [-10.09, 0.52, 39.51], [-6.99, 1.99, 39.51], [-5.11, 1.99, 39.52], [-8.87, 1.99, 39.51], [-6.99, 0.52, 38.21], [-10.1, 0.52, 37.54], [-7.01, 0.51, 36.25], [-10.11, 1.98, 36.24], [-8.24, 2.0, 36.14], [-5.79, 1.98, 36.23], [-10.12, 0.49, 34.8], [-7.04, 0.44, 34.27], [-10.03, 0.55, 32.76], [-6.94, 1.94, 33.02], [-5.07, 1.99, 33.08], [-8.85, 2.08, 32.96], [-6.78, 0.56, 31.75]], "relaxed_positions_A": [[-8.28, 5.46, 7.51], [-6.21, 4.08, 6.85], [-6.21, 2.95, 9.03], [-8.28, 1.6, 9.1], [-8.28, 5.88, 11.19], [-6.21, 4.27, 11.16], [-6.21, 2.95, 13.24], [-8.28, 1.6, 13.24], [-8.28, 0.0, 15.31], [-6.21, 4.3, 15.31], [-6.21, 2.95, 17.38], [-8.28, 1.6, 17.38], [-8.28, 0.0, 19.45], [-6.21, 4.3, 19.45], [-6.21, 2.95, 21.52], [-8.28, 1.6, 21.52], [-8.28, 0.0, 23.59], [-6.21, 4.3, 23.59], [-6.14, 2.97, 25.71], [-8.2, 1.6, 25.64], [-8.17, 5.85, 27.69], [-6.14, 4.24, 27.89], [-6.3, 2.68, 29.86], [-8.49, 1.48, 29.77], [-4.14, 5.46, 7.51], [-2.07, 4.08, 6.85], [-2.07, 2.95, 9.03], [-4.14, 1.6, 9.1], [-4.14, 5.88, 11.19], [-2.07, 4.27, 11.16], [-2.07, 2.95, 13.24], [-4.14, 1.6, 13.24], [-4.14, 0.0, 15.31], [-2.07, 4.3, 15.31], [-2.07, 2.95, 17.38], [-4.14, 1.6, 17.38], [-4.14, 0.0, 19.45], [-2.07, 4.3, 19.45], [-2.07, 2.95, 21.52], [-4.14, 1.6, 21.52], [-4.14, 0.0, 23.59], [-2.07, 4.3, 23.59], [-2.11, 2.97, 25.69], [-4.13, 1.52, 25.77], [-4.1, 0.05, 28.03], [-2.07, 4.24, 27.85], [-1.82, 2.71, 29.82], [-4.05, 1.57, 30.22], [-0.0, 5.46, 7.51], [-10.35, 4.08, 6.85], [-10.35, 2.95, 9.03], [-12.42, 1.6, 9.1], [-12.42, 5.88, 11.19], [-10.35, 4.27, 11.16], [-10.35, 2.95, 13.24], [0.0, 1.6, 13.24], [0.0, 0.0, 15.31], [-10.35, 4.3, 15.31], [-10.35, 2.95, 17.38], [0.0, 1.6, 17.38], [0.0, 0.0, 19.45], [-10.35, 4.3, 19.45], [-10.35, 2.95, 21.52], [0.0, 1.6, 21.52], [0.0, 0.0, 23.59], [-10.35, 4.3, 23.59], [-10.32, 2.87, 25.54], [-0.03, 1.63, 25.61], [-0.07, 5.87, 27.63], [-10.33, 4.45, 27.39], [-10.35, 2.63, 28.88], [-12.16, 1.39, 29.75], [-3.91, 3.48, 50.82], [-0.82, 3.48, 49.32], [-3.92, 4.95, 49.65], [-2.0, 4.95, 49.56], [-12.05, 4.95, 49.59], [-3.93, 3.48, 48.21], [-0.81, 3.48, 47.43], [-3.92, 3.48, 46.22], [-0.81, 4.95, 46.11], [-11.36, 4.95, 46.17], [-2.69, 4.95, 46.18], [-0.82, 3.48, 44.84], [-3.92, 3.48, 44.18], [-0.82, 3.48, 42.87], [-3.92, 4.95, 42.87], [-2.05, 4.95, 42.87], [-12.01, 4.95, 42.87], [-3.92, 3.48, 41.56], [-0.82, 3.48, 40.9], [-3.92, 3.48, 39.59], [-0.82, 4.95, 39.59], [-11.36, 4.95, 39.59], [-2.69, 4.95, 39.59], [-0.82, 3.48, 38.28], [-3.92, 3.48, 37.61], [-0.81, 3.48, 36.27], [-3.94, 4.97, 36.34], [-2.05, 4.95, 36.21], [-12.02, 4.94, 36.35], [-4.05, 3.5, 35.11], [-0.57, 3.51, 34.17], [-3.97, 3.47, 33.24], [-0.83, 4.97, 32.88], [-11.37, 4.99, 32.41], [-2.71, 4.87, 33.22], [-1.34, 3.45, 31.45], [-10.12, 3.48, 50.82], [-7.03, 3.48, 49.32], [-10.13, 4.95, 49.65], [-8.21, 4.95, 49.56], [-5.84, 4.95, 49.59], [-10.14, 3.48, 48.21], [-7.02, 3.48, 47.43], [-10.13, 3.48, 46.22], [-7.02, 4.95, 46.11], [-5.15, 4.95, 46.17], [-8.9, 4.95, 46.18], [-7.03, 3.48, 44.84], [-10.13, 3.48, 44.18], [-7.03, 3.48, 42.87], [-10.13, 4.95, 42.87], [-8.26, 4.95, 42.87], [-5.8, 4.95, 42.87], [-10.13, 3.48, 41.56], [-7.03, 3.48, 40.9], [-10.13, 3.48, 39.59], [-7.03, 4.95, 39.59], [-5.15, 4.95, 39.59], [-8.9, 4.95, 39.59], [-7.03, 3.48, 38.28], [-10.13, 3.48, 37.61], [-7.03, 3.48, 36.29], [-10.14, 4.98, 36.3], [-8.27, 4.92, 36.31], [-5.82, 4.97, 36.32], [-10.17, 3.5, 34.98], [-7.12, 3.53, 34.21], [-10.18, 3.57, 33.1], [-7.02, 4.98, 32.87], [-5.1, 4.94, 32.85], [-8.95, 4.97, 32.53], [-6.72, 3.42, 31.48], [-3.91, 0.53, 50.82], [-0.82, 0.53, 49.32], [-3.92, 2.01, 49.65], [-2.0, 2.0, 49.56], [-12.05, 2.0, 49.59], [-3.93, 0.53, 48.21], [-0.81, 0.53, 47.43], [-3.92, 0.53, 46.22], [-0.81, 2.0, 46.11], [-11.36, 2.0, 46.17], [-2.69, 2.0, 46.18], [-0.82, 0.53, 44.84], [-3.92, 0.53, 44.18], [-0.82, 0.53, 42.87], [-3.92, 2.0, 42.87], [-2.05, 2.0, 42.87], [-12.01, 2.0, 42.87], [-3.92, 0.53, 41.56], [-0.82, 0.53, 40.9], [-3.92, 0.53, 39.59], [-0.82, 2.0, 39.59], [-11.36, 2.0, 39.59], [-2.69, 2.0, 39.59], [-0.82, 0.53, 38.28], [-3.92, 0.53, 37.61], [-0.8, 0.52, 36.27], [-3.94, 1.98, 36.31], [-2.05, 2.01, 36.2], [-12.02, 2.02, 36.31], [-3.97, 0.5, 34.99], [-0.63, 0.49, 34.28], [-3.83, 0.55, 32.91], [-0.82, 1.96, 32.97], [-11.35, 2.08, 32.63], [-2.69, 2.09, 33.32], [-1.4, 0.54, 31.84], [-10.12, 0.53, 50.82], [-7.03, 0.53, 49.32], [-10.13, 2.01, 49.65], [-8.21, 2.0, 49.56], [-5.84, 2.0, 49.59], [-10.14, 0.53, 48.21], [-7.02, 0.53, 47.43], [-10.13, 0.53, 46.22], [-7.02, 2.0, 46.11], [-5.15, 2.0, 46.17], [-8.9, 2.0, 46.18], [-7.03, 0.53, 44.84], [-10.13, 0.53, 44.18], [-7.03, 0.53, 42.87], [-10.13, 2.0, 42.87], [-8.26, 2.0, 42.87], [-5.8, 2.0, 42.87], [-10.13, 0.53, 41.56], [-7.03, 0.53, 40.9], [-10.13, 0.53, 39.59], [-7.03, 2.0, 39.59], [-5.15, 2.0, 39.59], [-8.9, 2.0, 39.59], [-7.03, 0.53, 38.28], [-10.13, 0.53, 37.61], [-7.07, 0.52, 36.29], [-10.14, 1.97, 36.27], [-8.27, 2.03, 36.25], [-5.83, 1.99, 36.28], [-10.15, 0.51, 34.99], [-7.13, 0.46, 34.31], [-10.09, 0.65, 31.9], [-7.06, 1.95, 33.05], [-5.16, 2.01, 33.17], [-8.96, 2.08, 32.81], [-6.81, 0.58, 31.77]], "largest_force_eV_per_A": 0.071}, "notes_on_the_results": {"warnings": ["In the slab of MgF₂, the elements' potentials have shifted from the bulk's by amounts that differ by 0.30 eV, and their mean places its edges."]}, "run_times": ["structure search with the learned potential PET-MAD and D3 (216 atoms): 503 s on 16 vCPUs (Intel Xeon).", "r²SCAN+rVV10 potentials and edges of a bulk crystal in our DFT code, 2 runs (4 to 6 atoms): 3 to 4 s each on 16 vCPUs (AMD EPYC).", "HSE06 band edges of a bulk crystal in our DFT code, 2 runs (4 to 6 atoms): 5 to 7 s each on 16 vCPUs (AMD EPYC, Intel Xeon).", "r²SCAN+rVV10 relaxation of a slab in our DFT code, 5 runs (72 to 216 atoms): 44 to 2,107 s each on 16 vCPUs (AMD EPYC, Intel Xeon).", "r²SCAN+rVV10 single point of a slab in our DFT code, 5 runs (72 to 216 atoms): 49 to 250 s each on 16 vCPUs (AMD EPYC, Intel Xeon)."]}